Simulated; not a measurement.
{"series": "Adsorption of O on H-ended Ge", "what_changes": "the face", "about": "These values are gathered from the members' own records, and the series may have further members that aren't given here. A pair of members is compared in the methods that have both. The methods disagree on it if two put it in opposite orders, each by more than any stated margin, and it's otherwise too close to tell if one is within that margin. Signs are counted likewise. A percentage is null where the mean size is within the margin. Agreement between methods doesn't show that they're right.", "quantities": [{"quantity": "adsorption energy, in eV", "methods_and_checks": ["Plane-wave PAW DFT, with one adsorbate in a periodic slab's cell. A learned potential proposed the poses, r²SCAN+rVV10 relaxed the best, and the other functionals took its lowest structure, which they relaxed again on metals and left as it was elsewhere, so another form may be lower in them. Each value is for the lowest structure found in which the adsorbate stays whole, counted from the clean slab and the free adsorbate, and is negative for binding. A member that reacted in every start, or in effect in its lowest structure, is missing. Reactions weren't searched for and no barrier was calculated, so a member with no remark on a lower product may be only metastable too. Members can also differ in their cell, as each one's coverage shows, and unlike surfaces in their slab's thickness and in how fully they're ended."], "members": [{"member": "Ge(100)-(2×1), with one H on each dimer atom", "note": "0.8 per nm²; O bonded to the surface's Ge at 1.79 Å, with 1 Ge–Ge bond of the slab opened; the search also met a lower product of a reaction, at -5.34 eV in r²SCAN+rVV10; its class is unchecked against measurements", "r²SCAN+rVV10": -5.31, "rev-vdW-DF2": -5.46, "RPBE-D3": -5.1, "HSE06-D3": -5.09, "ωB97M-V": -5.27}, {"member": "Ge(110), with one H on each top Ge atom", "note": "0.7 per nm²; O bonded to the surface's Ge at 1.78 Å, with 1 Ge–Ge bond of the slab opened; the search also met a lower product of a reaction, at -5.38 eV in r²SCAN+rVV10; its class is unchecked against measurements", "r²SCAN+rVV10": -4.85, "rev-vdW-DF2": -5.02, "RPBE-D3": -4.59, "HSE06-D3": -4.59, "ωB97M-V": -4.79}, {"member": "Ge(111), with one H on each top Ge atom", "note": "0.8 per nm²; O bonded to the surface's Ge at 1.77 Å, with 1 Ge–Ge bond of the slab opened; the search also met a lower product of a reaction, at -5.36 eV in r²SCAN+rVV10; its class is unchecked against measurements", "r²SCAN+rVV10": -4.59, "rev-vdW-DF2": -4.72, "RPBE-D3": -4.24, "HSE06-D3": -4.33, "ωB97M-V": -4.54}], "agreement": {"margin": 0.05, "all methods": {"on_each_member's_sign": {"agree": 3, "disagree": 0}, "on_each_pair's_order": {"agree": 3, "disagree": 0}}, "rev-vdW-DF2 against r²SCAN+rVV10": {"on_each_member's_sign": {"agree": 3, "disagree": 0}, "on_each_pair's_order": {"agree": 3, "disagree": 0}, "mean_difference": -0.15, "mean_absolute_difference_as_percent_of_the_mean_size": 3.1, "mean_absolute_difference_in_changes_between_members_as_percent_of_their_mean_size": 5.6}, "RPBE-D3 against r²SCAN+rVV10": {"on_each_member's_sign": {"agree": 3, "disagree": 0}, "on_each_pair's_order": {"agree": 3, "disagree": 0}, "mean_difference": 0.273, "mean_absolute_difference_as_percent_of_the_mean_size": 5.6, "mean_absolute_difference_in_changes_between_members_as_percent_of_their_mean_size": 19.4}, "HSE06-D3 against r²SCAN+rVV10": {"on_each_member's_sign": {"agree": 3, "disagree": 0}, "on_each_pair's_order": {"agree": 3, "disagree": 0}, "mean_difference": 0.247, "mean_absolute_difference_as_percent_of_the_mean_size": 5.0, "mean_absolute_difference_in_changes_between_members_as_percent_of_their_mean_size": 5.6}, "ωB97M-V against r²SCAN+rVV10": {"on_each_member's_sign": {"agree": 3, "disagree": 0}, "on_each_pair's_order": {"agree": 3, "disagree": 0}, "mean_difference": 0.05, "mean_absolute_difference_as_percent_of_the_mean_size": 1.0, "mean_absolute_difference_in_changes_between_members_as_percent_of_their_mean_size": 2.8}}}]}